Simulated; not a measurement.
{"material": "P-6m2 NbN(10-10) on Pnma Li₃PO₄(101)", "family": "metals on semiconductors and insulators", "design": {"substrate": "Li3PO4", "film": "NbN P-6m2", "fit": 1}, "method": "One abrupt interface between two stoichiometric slabs in vacuum, at 0 K, with the film strained to the substrate. Indices are on the axes of each space group's standard setting. Each crystal was relaxed beforehand in r²SCAN+rVV10 in VASP. The learned potential PET-MAD ranked its faces and endings, and with D3 chose the arrangement, and but for magnetic metals and some other magnets set the film's thinning and inner displacements and each slab's far face, which DFT holds as they are. r²SCAN+rVV10 in our DFT code (PAW, 480 eV, dipole correction) relaxed up to 6 Å on each side of the interface, and the same atoms of each slab alone, for up to three pairs of endings. The values are those of the pair with the highest work of separation less the cost of its two cuts, which is the potential's less what the bare slabs gain in DFT. Band edges are those of the unstrained bulk crystals in HSE06, plus any spin–orbit shift from r²SCAN in VASP, lined up by the atoms' potentials in each slab's middle, and followed to the interface along any field there.", "check_against_measurements": {"summary": "The barriers were compared with published measurements on 249 pairs, whatever face was measured and with a pair's two barriers related by its measured gap, and were 0.45 eV off for electrons and 0.53 for holes (root mean square), with the largest misses on wide gaps. Their differences between two substrates under one metal beat predicting none, though for electrons only narrowly without the gaps of over 5 eV, but those between two metals on one substrate didn't: they were 0.44 eV off against 0.38, though 70% of those measured at 0.2 eV or more had the right sign. The works were compared with those of 62 pairs, mostly from liquid drops on ceramics or glass and then raised by 28% (the median by which the solid metals' calculated surface energies exceed their liquids' measured surface tensions), and were 0.76 J/m² too high on average, most of all on nitrides, SiC and diamond, and their differences were worse than predicting none (1.04 against 0.54 J/m²). The dipole is unchecked. Where two metals' barriers were calculated to differ by 0.65 eV or more, the measured difference was typically a third of that, so a ranking of metals is the calculation's, and may not hold in real contacts. The 25 electron barriers that were calculated at 0.6 eV or less, with 1.5 eV or more for holes, were 0.5 eV too low on average. About a fifth of the library was added after this comparison: most of its magnets, ordered alloys and semimetals, every crystal of over 24 atoms, and those with Pr, Nd or a noble gas. Eleven electron barriers with those metals, seven of them Cr's, were then 0.77 eV off, or 0.43 without Cr on BN, which was 2.2 eV too low. Three more were stopped unfinished.", "properties": {"electron barrier": {"bar": "missed, with an error in a change of substrate of 0.63 eV, against a bar of 0.40 and 1.31 for predicting no change", "least_change_taken_as_resolved": "0.65 eV"}, "hole barrier": {"bar": "missed, with an error in a change of substrate of 0.80 eV, against a bar of 0.40 and 1.71 for predicting no change", "least_change_taken_as_resolved": "0.8 eV"}}, "failed": {"a barrier's change between two metals on one substrate": "an error of 0.44 eV, against a bar of 0.40 and 0.38 for predicting no change", "work of separation": "an error in a change of 1.04 J/m², against a bar of 0.45 and 0.54 for predicting no change"}}, "warnings": ["Only those faces of Li₃PO₄ that have small cells were tried, so it may have one of lower energy.", "Nothing tests how far the two crystals would react in time, or whether this interface could be grown. Other faces, endings or oxygen contents can give very different values."], "caution": "Some of these results are doubtful; see the notes after them.", "substrate": {"formula": "Li3PO4", "space_group": "Pnma", "lattice_lengths_A": [10.405, 6.064, 4.876], "face": "(101)", "cells_in_the_ending": 1, "outer_planes_before_relaxing": "Li₂, O₂ at 0.3 Å, LiO at 0.8 Å, LiPO₂ at 1.3 Å (the cut goes through a plane of Li₄O₂, and leaves it partly filled, with Li₂)", "on_the_relaxed_bare_face": "each element's outermost atom lies at a depth of 0.0 Å for O, 0.2 Å for Li and 0.8 Å for P", "hse06_gap_eV": 7.96, "r2scan_rvv10_gap_without_spin_orbit_coupling_eV": 6.7, "spin_orbit_coupling_included": false, "bare_ionisation_energy_eV": 7.84, "bare_electron_affinity_eV": -0.12}, "film": {"formula": "NbN", "space_group": "P-6m2", "lattice_lengths_A": [2.948, 2.948, 2.873], "face": "(10-10)", "cells_in_the_ending": 1, "outer_planes_before_relaxing": "N, Nb at 0.9 Å, N at 2.6 Å", "on_the_relaxed_bare_face": "each element's outermost atom lies at a depth of 0.0 Å for N and 0.6 Å for Nb", "note": "The lattice lengths are the unstrained crystal's, and the bare levels the strained film's.", "bare_work_function_eV": 5.44}, "fit": "8 cells of NbN(10-10) on 1 of Li₃PO₄(101), with [1-210] along [010], in 69.7 Å² and 208 atoms; the film is strained by +2.8% and +0.0% in the plane and −0.7% along its normal", "values": {"electron_barrier_eV": 4.81, "hole_barrier_eV": 3.15, "work_of_separation_J_per_m2": 0.78, "shortest_distance_across_A": 2.02, "interface_dipole_eV": 0.75}, "standard_errors": {}, "definitions": {"electron_barrier_eV": "The substrate's conduction edge less the Fermi level.", "hole_barrier_eV": "The Fermi level less the substrate's valence edge.", "work_of_separation_J_per_m2": "The energy to part the interface into two relaxed slabs, with the film still strained.", "shortest_distance_across_A": "The shortest distance between an atom of the substrate and one of the film.", "interface_dipole_eV": "How far joining raises the film's levels against the substrate's, from where a common vacuum level puts them."}, "search": ["the learned potential PET-MAD, with D3's dispersion, relaxed 32 placings, and has a work of separation of 0.97 J/m² for this one", "Li₃PO₄ ends, before relaxing and in one cell of its face, in Li₂, O₂ at 0.3 Å, LiO at 0.8 Å, LiPO₂ at 1.3 Å (the cut goes through a plane of Li₄O₂, and leaves it partly filled, with Li₂)", "NbN ends, before relaxing and in one cell of its face, in N, Nb at 0.9 Å, N at 2.6 Å"], "other_endings": [], "bonding": "shortest distance across 2.02 Å (N–Li, the film's atom first); contacts within 1.17 times their covalent radii and 0.7 Å of both atoms' shortest: N–Li 2.9 per nm² at 2.02–2.04 Å, Nb–O 2.9 per nm² at 2.22–2.32 Å, Nb–Li 1.4 per nm² at 3.01 Å", "structure": {"cell_A": [[6.064, 0.0, 0.0], [0.0, 11.491, 0.0], [0.0, 0.0, 43.2]], "symbols": "Li Li O O Li O P O Li O Li Li O O P O O P O O Li Li O Li O P O Li O O Li Li Li Li O O Li O P O Li O Li Li O O P O O P O O Li Li O Li O P O Li O O Li Li Li Li O O Li O P O Li O Li Li O O P O O P O O Li Li O Li O P O Li O O Li Li Li Li O O Li O P O Li O Li Li O O P O O P O O Li Li O Li O P O Li O O Li Li Nb N Nb N Nb N Nb N Nb N Nb N Nb N Nb N Nb N Nb N Nb N Nb N Nb N Nb N Nb N Nb N Nb N Nb N Nb N Nb N Nb N Nb N Nb N Nb N Nb N Nb N Nb N Nb N Nb N Nb N Nb N Nb N Nb N Nb N Nb N Nb N Nb N Nb N Nb N Nb N", "substrate_atoms": 128, "positions_from_the_learned_potential_A": [[1.07, 6.68, 7.03], [0.06, 11.14, 7.27], [5.95, 5.17, 6.9], [3.32, 5.08, 6.8], [1.61, 4.28, 7.05], [1.44, 10.07, 7.42], [4.6, 4.74, 7.55], [4.65, 3.21, 7.83], [4.41, 8.63, 7.78], [4.5, 10.52, 7.83], [5.95, 2.37, 8.73], [3.2, 2.22, 8.38], [0.17, 7.98, 8.14], [2.63, 7.9, 8.05], [1.45, 8.86, 8.33], [1.59, 3.15, 8.57], [4.54, 5.44, 8.95], [4.52, 11.19, 9.2], [5.83, 0.56, 9.25], [3.32, 0.65, 9.39], [6.0, 6.49, 9.4], [3.03, 6.47, 9.3], [1.52, 9.35, 9.8], [1.56, 11.27, 9.68], [1.5, 5.36, 9.83], [1.54, 3.83, 9.96], [4.54, 10.15, 10.33], [4.54, 4.23, 10.39], [0.25, 3.31, 10.65], [2.78, 3.37, 10.76], [6.06, 9.07, 10.85], [3.03, 9.07, 10.86], [6.06, 1.44, 11.13], [3.03, 1.49, 11.14], [5.82, 7.21, 11.2], [3.29, 7.21, 11.17], [1.53, 6.46, 11.53], [1.51, 0.45, 11.65], [4.55, 6.75, 11.95], [4.55, 5.22, 12.11], [4.55, 10.73, 12.2], [4.55, 1.15, 12.22], [0.01, 4.14, 12.56], [3.02, 4.14, 12.56], [0.26, 9.96, 12.58], [2.78, 9.96, 12.58], [1.52, 10.84, 12.73], [1.52, 5.22, 13.01], [4.55, 7.42, 13.34], [4.55, 1.8, 13.63], [5.81, 2.67, 13.78], [3.29, 2.67, 13.78], [6.06, 8.5, 13.79], [3.04, 8.5, 13.79], [1.52, 11.48, 14.13], [1.52, 1.91, 14.15], [1.52, 7.41, 14.24], [1.52, 5.88, 14.4], [4.55, 0.69, 14.7], [4.55, 6.21, 14.82], [0.26, 5.43, 15.17], [2.78, 5.43, 15.17], [0.01, 11.14, 15.25], [3.02, 11.14, 15.25], [6.06, 3.56, 15.52], [3.04, 3.56, 15.52], [5.81, 9.27, 15.59], [3.29, 9.27, 15.59], [1.52, 8.49, 15.94], [1.52, 2.52, 16.07], [4.55, 8.82, 16.36], [4.55, 7.29, 16.52], [4.55, 1.31, 16.62], [4.55, 3.22, 16.64], [0.01, 6.21, 16.97], [3.02, 6.21, 16.97], [0.26, 0.54, 16.99], [2.78, 0.54, 16.99], [1.52, 1.42, 17.14], [1.52, 7.28, 17.43], [4.55, 9.49, 17.75], [4.55, 3.86, 18.04], [5.81, 4.74, 18.19], [3.29, 4.74, 18.19], [6.06, 10.57, 18.21], [3.04, 10.57, 18.21], [1.52, 2.06, 18.54], [1.52, 3.98, 18.56], [1.51, 9.5, 18.64], [1.5, 7.97, 18.81], [4.57, 2.76, 19.11], [4.52, 8.26, 19.26], [0.23, 7.53, 19.57], [2.75, 7.52, 19.6], [0.01, 1.73, 19.67], [3.06, 1.78, 19.6], [0.03, 5.65, 19.89], [3.02, 5.65, 19.89], [5.74, 11.29, 20.0], [3.21, 11.34, 20.1], [1.43, 10.46, 20.38], [1.54, 4.59, 20.47], [4.51, 10.87, 20.82], [4.48, 9.35, 21.05], [4.65, 3.53, 21.16], [4.56, 5.56, 20.9], [6.03, 8.1, 21.41], [2.91, 8.1, 21.46], [0.33, 2.61, 21.38], [2.85, 2.62, 21.39], [1.57, 3.51, 21.57], [1.4, 9.19, 21.85], [4.51, 0.15, 22.16], [4.55, 5.83, 22.43], [5.76, 6.74, 22.8], [3.3, 6.69, 22.79], [6.05, 1.2, 22.54], [2.77, 0.85, 21.91], [1.67, 4.09, 22.97], [1.42, 5.87, 23.46], [1.37, 0.02, 22.72], [1.32, 10.04, 23.14], [4.64, 4.46, 23.08], [4.32, 10.69, 23.73], [6.05, 9.72, 23.87], [2.61, 9.72, 23.95], [3.35, 3.31, 23.54], [4.52, 8.04, 23.69], [5.77, 9.78, 36.4], [4.25, 11.21, 35.61], [4.25, 9.78, 33.92], [2.73, 11.21, 33.07], [5.77, 9.78, 31.38], [4.26, 11.21, 30.54], [4.26, 9.78, 28.82], [2.75, 11.21, 28.0], [2.72, 9.77, 26.15], [4.27, 11.27, 25.62], [2.74, 9.78, 36.4], [1.22, 11.21, 35.61], [1.22, 9.78, 33.92], [5.77, 11.21, 33.07], [2.74, 9.78, 31.38], [1.22, 11.21, 30.54], [1.23, 9.78, 28.81], [5.77, 11.21, 28.0], [5.83, 9.77, 26.16], [1.22, 11.29, 25.7], [5.77, 1.16, 36.4], [4.25, 2.6, 35.61], [4.25, 1.16, 33.92], [2.73, 2.6, 33.07], [5.77, 1.16, 31.38], [4.26, 2.6, 30.54], [4.25, 1.15, 28.84], [2.74, 2.6, 28.01], [2.73, 1.17, 26.27], [4.2, 2.63, 25.59], [2.74, 1.16, 36.4], [1.22, 2.6, 35.61], [1.22, 1.16, 33.92], [5.77, 2.6, 33.07], [2.74, 1.16, 31.38], [1.22, 2.6, 30.54], [1.22, 1.16, 28.84], [5.76, 2.6, 27.99], [5.77, 1.17, 26.28], [1.22, 2.6, 25.66], [5.77, 4.04, 36.4], [4.25, 5.47, 35.61], [4.25, 4.03, 33.92], [2.73, 5.47, 33.07], [5.77, 4.03, 31.38], [4.26, 5.47, 30.54], [4.25, 4.03, 28.84], [2.73, 5.47, 28.03], [2.71, 4.04, 26.3], [4.24, 5.47, 25.71], [2.74, 4.04, 36.4], [1.22, 5.47, 35.61], [1.22, 4.03, 33.92], [5.77, 5.47, 33.07], [2.74, 4.03, 31.38], [1.22, 5.47, 30.54], [1.21, 4.03, 28.84], [5.77, 5.46, 28.02], [5.74, 4.04, 26.22], [1.23, 5.47, 25.64], [5.77, 6.91, 36.4], [4.25, 8.34, 35.61], [4.25, 6.91, 33.92], [2.73, 8.34, 33.07], [5.77, 6.9, 31.38], [4.26, 8.34, 30.54], [4.26, 6.91, 28.85], [2.75, 8.34, 28.01], [2.76, 6.9, 26.29], [4.29, 8.28, 25.65], [2.74, 6.91, 36.4], [1.22, 8.34, 35.61], [1.22, 6.91, 33.92], [5.77, 8.34, 33.07], [2.74, 6.9, 31.38], [1.22, 8.34, 30.54], [1.22, 6.91, 28.85], [5.77, 8.34, 28.01], [5.78, 6.89, 26.3], [1.23, 8.25, 25.73]], "relaxed_positions_A": [[1.07, 6.68, 7.03], [0.06, 11.14, 7.27], [5.95, 5.17, 6.9], [3.32, 5.08, 6.8], [1.61, 4.28, 7.05], [1.44, 10.07, 7.42], [4.6, 4.74, 7.55], [4.65, 3.21, 7.83], [4.41, 8.63, 7.78], [4.5, 10.52, 7.83], [5.95, 2.37, 8.73], [3.2, 2.22, 8.38], [0.17, 7.98, 8.14], [2.63, 7.9, 8.05], [1.45, 8.86, 8.33], [1.59, 3.15, 8.57], [4.54, 5.44, 8.95], [4.52, 11.19, 9.2], [5.83, 0.56, 9.25], [3.32, 0.65, 9.39], [6.0, 6.49, 9.4], [3.03, 6.47, 9.3], [1.52, 9.35, 9.8], [1.56, 11.27, 9.68], [1.5, 5.36, 9.83], [1.54, 3.83, 9.96], [4.54, 10.15, 10.33], [4.54, 4.23, 10.39], [0.25, 3.31, 10.65], [2.78, 3.37, 10.76], [6.06, 9.07, 10.85], [3.03, 9.07, 10.86], [6.06, 1.44, 11.13], [3.03, 1.49, 11.14], [5.82, 7.21, 11.2], [3.29, 7.21, 11.17], [1.53, 6.46, 11.53], [1.51, 0.45, 11.65], [4.55, 6.75, 11.95], [4.55, 5.22, 12.11], [4.55, 10.73, 12.2], [4.55, 1.15, 12.22], [0.01, 4.14, 12.56], [3.02, 4.14, 12.56], [0.26, 9.96, 12.58], [2.78, 9.96, 12.58], [1.52, 10.84, 12.73], [1.52, 5.22, 13.01], [4.55, 7.42, 13.34], [4.55, 1.8, 13.63], [5.81, 2.67, 13.78], [3.29, 2.67, 13.78], [6.06, 8.5, 13.79], [3.04, 8.5, 13.79], [1.52, 11.48, 14.13], [1.52, 1.91, 14.15], [1.52, 7.41, 14.24], [1.52, 5.88, 14.4], [4.55, 0.69, 14.7], [4.55, 6.21, 14.82], [0.26, 5.43, 15.17], [2.78, 5.43, 15.17], [0.01, 11.14, 15.25], [3.02, 11.14, 15.25], [6.06, 3.56, 15.52], [3.04, 3.56, 15.52], [5.81, 9.27, 15.59], [3.29, 9.27, 15.59], [1.52, 8.49, 15.94], [1.52, 2.52, 16.07], [4.55, 8.82, 16.36], [4.55, 7.29, 16.52], [4.55, 1.31, 16.62], [4.55, 3.22, 16.64], [0.01, 6.21, 16.97], [3.02, 6.21, 16.97], [0.26, 0.54, 16.99], [2.78, 0.54, 16.99], [1.52, 1.42, 17.14], [1.52, 7.28, 17.43], [4.55, 9.49, 17.75], [4.55, 3.86, 18.04], [5.81, 4.74, 18.19], [3.29, 4.74, 18.19], [6.06, 10.57, 18.21], [3.04, 10.57, 18.21], [1.52, 2.06, 18.54], [1.52, 3.98, 18.56], [1.51, 9.5, 18.64], [1.5, 7.97, 18.81], [4.56, 2.76, 19.11], [4.52, 8.27, 19.27], [0.23, 7.53, 19.58], [2.75, 7.52, 19.61], [0.0, 1.72, 19.67], [3.05, 1.77, 19.62], [0.03, 5.65, 19.89], [3.02, 5.65, 19.9], [5.74, 11.29, 20.01], [3.21, 11.33, 20.11], [1.43, 10.45, 20.39], [1.53, 4.58, 20.45], [4.51, 10.86, 20.83], [4.48, 9.34, 21.05], [4.63, 3.54, 21.17], [4.56, 5.56, 20.93], [6.03, 8.1, 21.43], [2.91, 8.12, 21.48], [0.31, 2.6, 21.37], [2.83, 2.62, 21.41], [1.55, 3.51, 21.56], [1.41, 9.21, 21.89], [4.5, 0.13, 22.19], [4.54, 5.83, 22.46], [5.76, 6.74, 22.83], [3.3, 6.71, 22.81], [6.04, 1.19, 22.54], [2.77, 0.85, 21.94], [1.63, 4.11, 22.96], [1.43, 5.91, 23.41], [1.37, 0.03, 22.79], [1.33, 10.04, 23.19], [4.61, 4.46, 23.1], [4.33, 10.68, 23.77], [6.06, 9.7, 23.92], [2.62, 9.71, 24.0], [3.29, 3.31, 23.5], [4.54, 8.06, 23.72], [5.8, 9.77, 36.46], [4.28, 11.2, 35.68], [4.28, 9.77, 33.98], [2.76, 11.2, 33.14], [5.8, 9.76, 31.44], [4.28, 11.2, 30.6], [4.29, 9.77, 28.89], [2.78, 11.19, 28.08], [2.75, 9.76, 26.22], [4.3, 11.26, 25.71], [2.76, 9.77, 36.46], [1.25, 11.2, 35.68], [1.25, 9.77, 33.98], [5.79, 11.2, 33.14], [2.77, 9.76, 31.44], [1.25, 11.2, 30.6], [1.26, 9.77, 28.89], [5.8, 11.19, 28.08], [5.85, 9.76, 26.23], [1.25, 11.27, 25.82], [5.8, 1.15, 36.46], [4.28, 2.58, 35.68], [4.28, 1.15, 33.98], [2.76, 2.58, 33.14], [5.8, 1.15, 31.44], [4.28, 2.58, 30.6], [4.28, 1.14, 28.91], [2.77, 2.58, 28.09], [2.76, 1.16, 26.35], [4.24, 2.61, 25.69], [2.76, 1.15, 36.46], [1.25, 2.58, 35.68], [1.25, 1.15, 33.98], [5.79, 2.58, 33.14], [2.77, 1.15, 31.44], [1.25, 2.58, 30.6], [1.25, 1.14, 28.91], [5.79, 2.59, 28.07], [5.8, 1.15, 26.35], [1.25, 2.58, 25.75], [5.8, 4.02, 36.46], [4.28, 5.46, 35.68], [4.28, 4.02, 33.98], [2.76, 5.46, 33.14], [5.8, 4.02, 31.44], [4.28, 5.46, 30.6], [4.29, 4.02, 28.91], [2.76, 5.46, 28.11], [2.76, 4.03, 26.37], [4.27, 5.45, 25.81], [2.76, 4.02, 36.46], [1.25, 5.46, 35.68], [1.25, 4.02, 33.98], [5.79, 5.46, 33.14], [2.77, 4.02, 31.44], [1.25, 5.46, 30.6], [1.24, 4.02, 28.91], [5.8, 5.45, 28.09], [5.79, 4.02, 26.3], [1.26, 5.45, 25.74], [5.8, 6.9, 36.46], [4.28, 8.33, 35.68], [4.28, 6.89, 33.98], [2.76, 8.33, 33.14], [5.8, 6.89, 31.44], [4.28, 8.33, 30.6], [4.29, 6.89, 28.92], [2.78, 8.34, 28.08], [2.78, 6.88, 26.36], [4.31, 8.27, 25.74], [2.76, 6.9, 36.46], [1.25, 8.33, 35.68], [1.25, 6.89, 33.98], [5.79, 8.33, 33.14], [2.77, 6.89, 31.44], [1.25, 8.33, 30.6], [1.25, 6.89, 28.92], [5.8, 8.34, 28.09], [5.81, 6.88, 26.37], [1.26, 8.25, 25.83]], "largest_force_eV_per_A": 0.049}, "notes_on_the_results": {"known_limit": "Against measurements of liquid metals on crystals with a gap, this method's works of separation did worse than predicting no change. They are those of ideal, clean faces, and can be many times the measured ones, above all on diamond, SiC and nitrides. ", "warnings": ["Li₃PO₄'s bare levels, and so the dipole, are those of its partly filled plane, and may be far from a real surface's. So may the line-up, where the crystals hardly bond.", "The joined cell has rearranged, moving an atom of Li in Li₃PO₄ by 1.7 Å, and another search could end elsewhere.", "Alone, the slab of Li₃PO₄ has rearranged, moving an atom of Li by 1.2 Å, much as in the joined cell. Its bare levels are that slab's, and the work is measured against it."]}, "run_times": ["structure search with the learned potential PET-MAD and D3 (208 atoms): 752 s on 16 vCPUs (AMD EPYC).", "r²SCAN+rVV10 potentials and edges of a bulk crystal in our DFT code (32 atoms): 7 s on 16 vCPUs (AMD EPYC).", "HSE06 band edges of a bulk crystal in our DFT code (32 atoms): 6 s on 60 vCPUs (AMD EPYC).", "r²SCAN+rVV10 relaxation of a slab in our DFT code, 3 runs (80 to 208 atoms): 103 to 1,641 s each on 16 vCPUs (Intel Xeon).", "r²SCAN+rVV10 single point of a slab in our DFT code (208 atoms): 380 s on 60 vCPUs (Intel Xeon).", "r²SCAN+rVV10 single point of a slab in our DFT code, 2 runs (80 to 128 atoms): 66 to 174 s each on 16 vCPUs (Intel Xeon)."]}